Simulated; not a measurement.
{"formula": "Gd2GeAt2", "space_group": "P-3m1", "property": "magnetic ground state among collinear orders", "method": {"name": "r²SCAN+rVV10", "program": "dft", "known_error": "On compounds whose moments are Gd's in our tests, it told rightly whether a magnet has a net moment or is an antiferromagnet in 74 of 88, and gave a net moment to 14 of the 68 antiferromagnets."}, "notes": ["The moments are spins alone, and a site's is that within a sphere whose radius is about 0.4 of its atom's shortest bond.", "The values with spin–orbit coupling rest on a further run, with no atom moved and the spins started along c. All the others leave it out.", "Nearly all the compounds of At from which the hull is built are copies of like elements' compounds, so a missing competing phase is likelier than usual.", "Spin–orbit coupling, left out unless a result names it, is strong in At. In our r²SCAN tests it raised four astatides' formation energies by 0.2 eV per At atom, lowered KAtF₄'s by as much, and narrowed the astatides' gaps by up to 0.9 eV.", "With spin–orbit coupling a gap in r²SCAN+rVV10 is usually too narrow, so it needn't be nearer the real one than the gap without."], "caution": "Some of these results are doubtful; see the notes after them.", "values": {"magnetic_order": "antiferromagnetic", "kind_of_order_is_decided_in_this_method": true, "net_moment_μB_per_formula_unit": 0.0, "site_moments_μB": {"Gd": [7.06, -7.06]}, "with_spin_orbit": {"sizes_of_spin_moments_μB": {"Gd": 7.04}}, "without_it_on_the_same_k_points": {"sizes_of_spin_moments_μB": {"Gd": 7.06}}, "list_of_orders": [{"order": "spins opposed in 1/3 of the Gd–Gd pairs at 3.99 Å and 1/3 at 8.15 Å", "energy_meV_per_magnetic_atom": -13.4}, {"order": "the ground state's order (spins opposed in all of the Gd–Gd pairs at 3.99 Å and all at 8.15 Å)", "energy_meV_per_magnetic_atom": -13.3}, {"order": "spins opposed in 1/3 of the Gd–Gd pairs at 3.99 Å and 2/3 at 8.15 Å", "energy_meV_per_magnetic_atom": -13.3}, {"order": "spins opposed in all of the Gd–Gd pairs at 3.99 Å and none at 8.15 Å", "energy_meV_per_magnetic_atom": -13.0}, {"order": "parallel spins", "energy_meV_per_magnetic_atom": 0}]}, "structure": {"cell": {"a": 4.287, "c": 10.907}, "sites": [["Gd", "2d", "1/3", "2/3", 0.1436], ["Ge", "1a", 0, 0, 0], ["At", "2d", "1/3", "2/3", 0.6614]], "relaxed_in": "r²SCAN+rVV10", "starting_structure": "a guess, made by putting other elements into another crystal's structure, with its cell estimated from like compounds, by learned potentials and a fit to DFT's volumes"}, "ground_state": {"method": "r²SCAN+rVV10", "program": "dft", "energy_above_hull_meV_per_atom": 0}, "notes_on_the_results": {"notes": ["By their coarse meshes of k-points, the list's energies can be several meV off.", "One compound that might be among its lowest competing phases, Gd₄GeAt₆ (structure by analogy, space group C2/c, with 44 atoms in its primitive cell), went uncalculated, so the energy above the hull may be too low.", "Spins are opposed in all of the Gd–Gd pairs at 3.99 Å and in none at 4.29 Å. The spins form alternating (001) layers, 3.1 to 7.8 Å apart.", "This is the lowest state found from eight collinear starts. The list's distances and energies, per Gd, are from rougher runs with fewer k-points, on the structure relaxed from parallel spins. With the two compared states relaxed and with the full k-points, this state lies 12.4 meV per Gd below parallel spins. The order that is lowest in the list has no final run to set against this one, so the pattern of the opposed spins is in doubt. The list leaves out further states, from −5.9 up. In the list, the state at 0 is a metal.", "In r²SCAN+rVV10, a gap as narrow as this crystal's is often half the real one, or less."]}}